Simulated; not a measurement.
{"material": "Pnma MoO₃(100) on Fm-3m SrF₂(111)", "family": "junctions of semiconductors and insulators", "design": {"substrate": "SrF2", "film": "MoO3", "fit": 1}, "method": "One abrupt interface between two stoichiometric slabs in vacuum, at 0 K, with the film strained to the substrate. Indices are on the axes of each space group's standard setting. Each crystal was relaxed beforehand in r²SCAN+rVV10 in VASP. The learned potential PET-MAD ranked its faces and endings, and with D3 chose the arrangement, and but for magnetic metals and some other magnets set the film's thinning and inner displacements and each slab's far face, which DFT holds as they are. r²SCAN+rVV10 in our DFT code (PAW, 480 eV, dipole correction) relaxed up to 6 Å on each side of the interface, and the same atoms of each slab alone, for up to three pairs of endings. The values are those of the pair with the highest work of separation less the cost of its two cuts, which is the potential's less what the bare slabs gain in DFT. Band edges are those of the unstrained bulk crystals in HSE06, plus any spin–orbit shift from r²SCAN in VASP, lined up by the atoms' potentials in each slab's middle, and followed to the interface along any field there.", "check_against_measurements": {"summary": "The valence offsets were compared with published measurements on 103 pairs, whatever face was measured, and the conduction offsets on 40, many of them derived from measured gaps. They were 0.91 and 0.93 eV off (root mean square). Half of the valence offsets were within 0.38 eV, but 19 missed by over 1 eV, and the worst by 3.9 eV. Sorted afterwards, those with a face that is said to be made neutral by a partly filled plane, or with a warning of a field, did no better than predicting no change, and those with a gap of over 6 eV were about 1.2 eV off. The work and the dipole are unchecked. About a fifth of the library was added after this comparison: most of its magnets, ordered alloys and semimetals, every crystal of over 24 atoms, and those with Pr, Nd or a noble gas.", "properties": {"valence offset": {"bar": "missed, with a mean error in a change of 0.92 eV, against a bar of 0.35 and 1.76 for predicting no change", "least_change_taken_as_resolved": "0.95 eV"}, "conduction offset": {"bar": "missed, with a mean error in a change of 0.70 eV, against a bar of 0.35 and 1.42 for predicting no change", "least_change_taken_as_resolved": "0.95 eV"}}}, "known_limit": "Our DFT code often warns that a k-mesh, which is shifted off Γ, lacks the crystal's symmetry. For 107 bulk crystals with that warning, the HSE06 gaps were within 0.1 eV of VASP's. Its effect on the slabs is untested.", "warnings": ["Nothing tests how far the two crystals would react in time, or whether this interface could be grown. Other faces, endings or oxygen contents can give very different values."], "caution": "Some of these results are doubtful; see the notes after them.", "substrate": {"formula": "SrF2", "space_group": "Fm-3m", "lattice_lengths_A": [5.774, 5.774, 5.774], "face": "(111)", "cells_in_the_ending": 1, "outer_planes_before_relaxing": "F, Sr at 0.8 Å, F at 1.7 Å", "on_the_relaxed_bare_face": "each element's outermost atom lies at a depth of 0.0 Å for F and 0.8 Å for Sr", "hse06_gap_eV": 9.07, "r2scan_rvv10_gap_without_spin_orbit_coupling_eV": 7.5, "spin_orbit_coupling_included": true, "bare_ionisation_energy_eV": 9.41, "bare_electron_affinity_eV": 0.33}, "film": {"formula": "MoO3", "space_group": "Pnma", "lattice_lengths_A": [13.616, 3.687, 3.901], "face": "(100)", "cells_in_the_ending": 1, "outer_planes_before_relaxing": "O, MoO at 1.8 Å, O at 2.2 Å", "on_the_relaxed_bare_face": "each element's outermost atom lies at a depth of 0.0 Å for O and 1.7 Å for Mo", "note": "The lattice lengths are the unstrained crystal's, and the bare levels the strained film's.", "hse06_gap_eV": 3.2, "r2scan_rvv10_gap_without_spin_orbit_coupling_eV": 2.25, "spin_orbit_coupling_included": true, "bare_ionisation_energy_eV": 9.42, "bare_electron_affinity_eV": 6.22}, "fit": "2 cells of MoO₃(100) on 2 of SrF₂(111), with [001] along [10-1], in 28.9 Å² and 84 atoms; the film is strained by +4.7% and −4.1% in the plane and +0.6% along its normal", "values": {"valence_offset_eV": -0.09, "conduction_offset_eV": -5.96, "work_of_separation_J_per_m2": 0.27, "shortest_distance_across_A": 2.75, "interface_dipole_eV": -0.08, "alignment": "between types I and II, as the two valence edges are nearly level"}, "standard_errors": {}, "definitions": {"valence_offset_eV": "The film's valence edge less the substrate's.", "conduction_offset_eV": "The film's conduction edge less the substrate's.", "work_of_separation_J_per_m2": "The energy to part the interface into two relaxed slabs, with the film still strained.", "shortest_distance_across_A": "The shortest distance between an atom of the substrate and one of the film.", "interface_dipole_eV": "How far joining raises the film's levels against the substrate's, from where a common vacuum level puts them."}, "search": ["the learned potential PET-MAD, with D3's dispersion, relaxed 32 placings, and has a work of separation of 0.39 J/m² for this one", "SrF₂ ends, before relaxing and in one cell of its face, in F, Sr at 0.8 Å, F at 1.7 Å", "MoO₃ ends, before relaxing and in one cell of its face, in O, MoO at 1.8 Å, O at 2.2 Å"], "other_endings": [], "bonding": "shortest distance across 2.75 Å (O–F, the film's atom first); contacts within 1.17 times their covalent radii and 0.7 Å of both atoms' shortest: O–Sr 6.9 per nm² at 2.89–2.91 Å", "structure": {"cell_A": [[4.083, 0.0, 0.0], [0.0, 7.072, 0.0], [0.0, 0.0, 53.76]], "symbols": "F Sr F F Sr F F Sr F F Sr F F Sr F F Sr F F Sr F F Sr F F Sr F F Sr F F Sr F F Sr F O Mo O O O O Mo O O Mo O O O O Mo O O Mo O O O O Mo O O Mo O O O O Mo O O Mo O O O O Mo O O Mo O O O O Mo O", "substrate_atoms": 36, "positions_from_the_learned_potential_A": [[0.0, 0.0, 6.72], [2.04, 1.18, 7.54], [0.0, 2.36, 8.37], [2.04, 1.18, 10.01], [4.08, 2.36, 10.85], [0.0, 0.0, 11.69], [0.0, 2.36, 13.35], [0.0, 0.0, 14.19], [2.04, 1.18, 15.02], [0.0, 0.0, 16.69], [2.04, 1.18, 17.52], [0.0, 2.36, 18.35], [2.04, 1.18, 20.02], [0.0, 2.35, 20.9], [4.08, 7.07, 21.69], [4.08, 2.35, 23.33], [4.04, 7.07, 24.22], [1.98, 1.18, 24.92], [2.05, 3.54, 6.72], [0.0, 4.71, 7.54], [2.05, 5.89, 8.37], [0.0, 4.72, 10.01], [2.04, 5.89, 10.85], [2.04, 3.54, 11.69], [2.04, 5.89, 13.35], [2.04, 3.54, 14.19], [0.0, 4.71, 15.02], [2.04, 3.54, 16.69], [0.0, 4.71, 17.52], [2.04, 5.89, 18.35], [0.0, 4.71, 20.02], [2.04, 5.89, 20.9], [2.04, 3.53, 21.69], [2.04, 5.89, 23.33], [2.07, 3.53, 24.22], [0.05, 4.72, 24.91], [3.29, 1.41, 47.04], [3.51, 1.4, 45.39], [1.15, 1.4, 45.21], [3.11, 3.17, 44.79], [3.16, 1.4, 42.95], [1.03, 3.17, 42.58], [2.74, 3.17, 42.36], [2.93, 3.18, 40.7], [0.88, 1.38, 40.2], [0.68, 1.39, 38.54], [3.06, 1.42, 38.32], [1.11, 3.15, 37.94], [1.09, 1.38, 36.02], [3.22, 3.16, 35.73], [1.51, 3.14, 35.47], [1.33, 3.12, 33.81], [3.39, 1.33, 33.31], [3.57, 1.33, 31.65], [1.2, 1.33, 31.43], [3.16, 3.1, 31.05], [3.21, 1.33, 29.19], [1.07, 3.1, 28.8], [2.77, 3.1, 28.61], [2.98, 3.12, 26.95], [3.29, 4.94, 47.04], [3.51, 4.94, 45.39], [1.15, 4.94, 45.21], [3.11, 6.71, 44.79], [3.16, 4.94, 42.95], [1.03, 6.71, 42.58], [2.74, 6.71, 42.36], [2.93, 6.72, 40.7], [0.88, 4.91, 40.2], [0.68, 4.92, 38.54], [3.06, 4.96, 38.32], [1.11, 6.68, 37.94], [1.09, 4.92, 36.02], [3.22, 6.7, 35.73], [1.51, 6.68, 35.47], [1.33, 6.66, 33.81], [3.39, 4.86, 33.31], [3.57, 4.87, 31.65], [1.2, 4.87, 31.43], [3.16, 6.64, 31.04], [3.21, 4.86, 29.2], [1.1, 6.63, 28.76], [2.81, 6.63, 28.6], [3.08, 6.62, 26.94]], "relaxed_positions_A": [[0.0, 0.0, 6.72], [2.04, 1.18, 7.54], [0.0, 2.36, 8.37], [2.04, 1.18, 10.01], [4.08, 2.36, 10.85], [0.0, 0.0, 11.69], [0.0, 2.36, 13.35], [0.0, 0.0, 14.19], [2.04, 1.18, 15.02], [0.0, 0.0, 16.69], [2.04, 1.18, 17.52], [0.0, 2.36, 18.35], [2.04, 1.18, 20.02], [0.0, 2.36, 20.85], [4.08, 7.08, 21.7], [4.08, 2.37, 23.33], [4.06, 7.08, 24.17], [1.98, 1.2, 24.99], [2.05, 3.54, 6.72], [0.0, 4.71, 7.54], [2.05, 5.89, 8.37], [0.0, 4.72, 10.01], [2.04, 5.89, 10.85], [2.04, 3.54, 11.69], [2.04, 5.89, 13.35], [2.04, 3.54, 14.19], [0.0, 4.71, 15.02], [2.04, 3.54, 16.69], [0.0, 4.71, 17.52], [2.04, 5.89, 18.35], [0.0, 4.71, 20.02], [2.04, 5.9, 20.85], [2.04, 3.54, 21.69], [2.04, 5.91, 23.33], [2.06, 3.55, 24.16], [0.05, 4.73, 24.97], [3.29, 1.36, 46.87], [3.51, 1.36, 45.22], [1.15, 1.36, 45.04], [3.11, 3.13, 44.62], [3.16, 1.36, 42.78], [1.03, 3.13, 42.41], [2.74, 3.13, 42.19], [2.93, 3.14, 40.53], [0.88, 1.33, 40.03], [0.68, 1.34, 38.37], [3.06, 1.38, 38.16], [1.11, 3.11, 37.77], [1.09, 1.34, 35.85], [3.22, 3.12, 35.56], [1.51, 3.1, 35.31], [1.33, 3.08, 33.65], [3.38, 1.28, 33.15], [3.6, 1.28, 31.49], [1.23, 1.29, 31.28], [3.17, 3.05, 30.9], [3.21, 1.29, 29.11], [1.07, 3.06, 28.71], [2.79, 3.05, 28.52], [2.99, 3.06, 26.86], [3.29, 4.9, 46.87], [3.51, 4.9, 45.22], [1.15, 4.9, 45.04], [3.11, 6.67, 44.62], [3.16, 4.9, 42.78], [1.03, 6.66, 42.41], [2.74, 6.66, 42.19], [2.93, 6.67, 40.53], [0.88, 4.87, 40.03], [0.68, 4.88, 38.37], [3.06, 4.91, 38.16], [1.11, 6.64, 37.77], [1.09, 4.87, 35.85], [3.22, 6.65, 35.56], [1.51, 6.64, 35.31], [1.33, 6.61, 33.65], [3.38, 4.82, 33.15], [3.59, 4.82, 31.49], [1.23, 4.82, 31.28], [3.18, 6.59, 30.89], [3.21, 4.82, 29.12], [1.09, 6.58, 28.68], [2.81, 6.58, 28.52], [3.06, 6.57, 26.86]], "largest_force_eV_per_A": 0.071}, "notes_on_the_results": {"warnings": ["The slab of MoO₃ carries a field, by which its levels are put 0.22 eV higher at the interface than in its middle. The values are less sure for that."]}, "run_times": ["structure search with the learned potential PET-MAD and D3 (84 atoms): 255 s on 16 vCPUs (AMD EPYC).", "r²SCAN+rVV10 potentials and edges of a bulk crystal in our DFT code, 2 runs (3 to 16 atoms): 6 to 8 s each on 16 vCPUs (AMD EPYC, Intel Xeon).", "HSE06 band edges of a bulk crystal in our DFT code, 2 runs (3 to 16 atoms): 9 to 13 s each on 16 vCPUs (Intel Xeon).", "r²SCAN+rVV10 relaxation of a slab in our DFT code, 3 runs (36 to 84 atoms): 29 to 417 s each on 16 vCPUs (Intel Xeon).", "r²SCAN+rVV10 single point of a slab in our DFT code, 3 runs (36 to 84 atoms): 33 to 151 s each on 16 vCPUs (Intel Xeon)."]}